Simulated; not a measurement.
{"material": "amorphous As₃₅Si₉Te₄₁.₄Se₁₄.₆", "family": "chalcogenide glasses", "design": {"Ge": 0, "As": 35, "Sb": 0, "Si": 9, "Ga": 0, "chalcogens": {"Te": 74, "Se": 26}}, "nominal_atomic_percent": {"As": 35, "Si": 9, "Te": 41.44, "Se": 14.56}, "method": "One small cell of this glass, which a learned potential quenched from the melt. r²SCAN-D3 in the DFT code relaxed the atoms without spin, in a cell whose volume the potential had set, and HSE06 was run on the result. A gap lies between a cell's highest filled and lowest empty levels at Γ. The gap without tail states leaves about four orbitals per hundred atoms out of each band. The formation energy is from the elements' crystals, with no correction. The quench is many orders of magnitude faster than any real melt's, and the glass has no hydrogen or pores, so a deposited film may be denser or lighter. This composition may crystallise or unmix when it is really melted. In tests r²SCAN-D3 lowered the potential's resting cells by 20 to 75 meV/atom, so the potential's structures are approximate.", "check_against_measurements": "None of these values has been checked against measurements.", "atoms_in_the_cell": {"As": 28, "Se": 11, "Si": 8, "Te": 33}, "shows_crystalline_order": false, "formation_energy_ev_per_atom": 0.012, "r2scan_gap_ev": 0.854, "r2scan_gap_without_tail_states_ev": 1.294, "hse06_gap_ev": 1.212, "hse06_gap_without_tail_states_ev": 1.702, "relaxation": {"converged": true, "steps": 21, "energy_change_ev": -2.501, "largest_force_left_ev_per_angstrom": 0.039}, "structure_from_the_learned_potential": {"cubic_cell_side_angstrom": 13.753, "positions_angstrom": {"As": [[7.75, 13.239, 10.884], [12.092, 10.974, 2.177], [13.606, 0.995, 2.719], [5.316, 8.09, 7.439], [9.227, 11.205, 10.927], [11.029, 8.956, 1.122], [4.062, 2.373, 7.472], [5.153, 13.206, 0.102], [4.526, 8.189, 5.115], [8.17, 3.378, 11.998], [11.272, 4.572, 7.049], [8.643, 9.33, 1.746], [13.129, 1.887, 6.011], [2.937, 13.261, 1.248], [3.288, 9.184, 8.377], [12.121, 9.806, 4.471], [1.303, 13.202, 10.701], [3.306, 12.941, 9.161], [8.372, 9.019, 5.211], [1.584, 11.586, 13.734], [3.644, 5.829, 5.152], [4.699, 7.648, 11.211], [3.766, 5.681, 9.989], [8.664, 13.293, 7.336], [10.904, 4.818, 13.418], [9.429, 0.609, 9.471], [5.934, 6.34, 13.035], [8.428, 11.809, 1.571]], "Se": [[10.785, 2.265, 6.448], [9.211, 5.501, 6.176], [1.749, 5.92, 6.641], [3.035, 2.108, 3.895], [8.816, 8.285, 8.706], [5.256, 12.567, 3.989], [11.948, 8.118, 6.75], [13.235, 3.062, 3.898], [2.717, 8.14, 12.537], [2.43, 1.624, 0.158], [3.471, 4.989, 1.259]], "Si": [[10.022, 10.719, 5.213], [5.133, 1.121, 4.014], [9.754, 7.677, 6.666], [3.635, 2.764, 1.76], [3.459, 10.115, 13.443], [6.012, 11.847, 1.906], [7.349, 9.399, 7.341], [2.318, 6.977, 8.58]], "Te": [[13.042, 6.269, 0.113], [5.598, 3.812, 12.33], [4.797, 1.293, 9.774], [13.119, 13.257, 4.835], [9.237, 12.741, 3.897], [10.634, 11.586, 7.518], [8.502, 0.906, 12.968], [10.646, 4.478, 9.6], [5.716, 5.594, 8.25], [11.454, 7.556, 3.288], [11.233, 1.017, 1.542], [6.329, 1.955, 6.069], [1.316, 3.191, 9.273], [11.139, 12.143, 12.467], [12.3, 2.547, 13.272], [13.369, 1.063, 9.475], [8.191, 2.978, 9.278], [2.527, 9.685, 5.917], [4.88, 9.558, 1.75], [0.42, 10.928, 9.713], [9.68, 4.49, 2.024], [0.361, 4.988, 11.434], [0.037, 7.113, 9.692], [8.004, 9.516, 12.806], [4.852, 11.446, 11.841], [6.616, 11.712, 8.031], [2.691, 0.208, 6.828], [8.275, 6.831, 11.985], [6.112, 2.108, 1.906], [12.641, 9.915, 11.79], [0.824, 10.15, 2.024], [2.033, 6.086, 3.098], [7.619, 6.184, 2.153]]}}, "structure_relaxed_by_dft": {"cubic_cell_side_angstrom": 13.753, "positions_angstrom": {"As": [[7.728, 13.127, 10.847], [11.949, 11.153, 2.252], [0.153, 1.206, 2.719], [5.29, 8.273, 7.643], [9.235, 11.123, 10.886], [11.017, 9.195, 1.01], [3.672, 2.394, 7.188], [5.133, 13.389, 0.084], [4.236, 8.737, 5.401], [8.627, 3.178, 11.924], [11.009, 4.248, 6.614], [8.593, 9.528, 1.387], [12.672, 1.638, 5.969], [2.912, 13.548, 1.182], [3.519, 9.118, 9.129], [12.061, 9.863, 4.417], [1.376, 12.917, 10.414], [3.395, 12.958, 8.929], [8.282, 8.822, 5.298], [1.475, 11.885, 13.717], [3.811, 6.228, 5.283], [4.468, 7.835, 11.14], [3.722, 5.667, 10.145], [8.512, 13.333, 7.2], [11.223, 4.85, 13.555], [9.331, 0.538, 9.365], [7.001, 6.296, 0.031], [8.224, 11.949, 1.549]], "Se": [[10.248, 2.044, 5.83], [8.868, 5.295, 6.331], [1.883, 6.021, 6.703], [3.182, 2.211, 3.927], [8.903, 8.205, 8.78], [5.043, 12.529, 3.998], [11.871, 7.52, 6.558], [13.397, 3.072, 4.146], [2.503, 8.371, 12.526], [2.615, 2.028, 0.168], [3.93, 5.187, 1.517]], "Si": [[9.906, 10.593, 5.192], [5.205, 1.072, 4.108], [9.685, 7.434, 6.706], [3.891, 2.905, 1.851], [3.297, 10.344, 13.374], [5.82, 11.937, 1.89], [7.468, 9.367, 7.473], [2.353, 7.014, 8.718]], "Te": [[13.363, 6.365, 0.414], [6.251, 4.072, 12.631], [3.847, 1.701, 9.738], [13.178, 13.222, 4.562], [9.061, 12.627, 3.919], [10.616, 11.743, 7.337], [8.643, 0.742, 12.93], [11.22, 3.761, 9.22], [5.774, 5.819, 8.568], [11.234, 7.709, 3.22], [11.732, 0.912, 1.222], [6.185, 1.916, 6.273], [0.242, 3.228, 9.03], [11.141, 12.056, 12.359], [12.415, 2.577, 12.887], [13.259, 0.491, 9.226], [7.899, 2.738, 9.422], [2.125, 9.862, 6.186], [4.698, 9.671, 1.638], [0.206, 10.755, 9.449], [9.915, 3.755, 1.817], [0.521, 5.179, 11.821], [13.728, 6.858, 9.609], [7.772, 9.464, 12.526], [4.792, 11.62, 11.835], [6.579, 11.64, 8.032], [2.555, 0.067, 6.603], [9.167, 6.962, 12.431], [6.275, 1.981, 2.014], [12.697, 9.849, 11.76], [0.789, 10.583, 2.135], [2.229, 6.105, 3.182], [8.081, 5.746, 2.336]]}}, "run_times": ["a learned potential's quench at 0.5 K/ps in LAMMPS, 4 melts to a run, 4 runs (399 to 401 atoms): 4,662 to 5,001 s each on 4 vCPUs (Intel Xeon).", "a learned potential's quench of 6 small cells in LAMMPS (80 atoms): 277 s on 4 vCPUs (AMD EPYC).", "r²SCAN-D3 relaxation, 6 runs (79 to 81 atoms): 178 to 481 s each on 16 vCPUs (AMD EPYC).", "r²SCAN-D3 single point, 6 runs (79 to 81 atoms): 10 to 14 s each on 16 vCPUs (AMD EPYC).", "HSE06 single point, 6 runs (79 to 81 atoms): 43 to 75 s each on 16 vCPUs (AMD EPYC, Intel Xeon)."]}